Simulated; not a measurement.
{"property": "segregation of a dopant, solute or vacancy to a planar fault", "host": "GaAs", "host_structure": "zinc-blende", "fault": "coherent twin boundary on (1 1 1)", "guest": "C on a site of Ga, at a charge of +1", "series": ["Guests on sites of Ga at the coherent twin boundary on (1 1 1) in zinc-blende GaAs"], "definition": "A segregation energy is that of the cell with the guest at a site, less that with it at the reference, 7.8 Å from the fault's middle. A negative one means that the fault binds the guest. The twin is a rotated one, which keeps the crystal's polarity. The cell has a uniform background of opposite charge, and no free carriers. The record is for this charge alone, which needn't be the stable one. The fault is polar: in r²SCAN an electron's potential energy steps by +0.001 eV across it, as the height rises towards the cation face. So a positive guest lies 0.001 eV higher anywhere below the fault, until free carriers screen the step. Its energies are shifted to count from the crystal on the other side, with the repeated cell's own field taken out. Every method takes r²SCAN's step, so they agree more than they otherwise would. ", "method": "r²SCAN in VASP 6.6.1, with plane waves and PAW, in a fixed periodic cell of 240 sites, in which the faults lie 16 Å apart and the guest 13.9 Å from its images. The learned potential PET-MAD, which knows no charge, relaxed 20 starts, with the guest or its neighbours pushed off each site. r²SCAN relaxed every atom, from each ideal site, shaken and without symmetry. It took the PAW files As, Ga and C, and our own optimiser moved the atoms. Any Bader charges are critic2's, on VASP's grid, and any moments are within the PAW spheres. The plane waves had a cutoff of 500 eV, with Gaussian smearing of 0.01 eV, and energies are taken to zero width. The k-mesh was 2×2×1, shifted off Γ. Each final structure was run with and without spin, unless it had closed shells and a gap of over 0.4 eV, and the lower state kept. HSE06 and PBEsol repeated the main sites as single points on r²SCAN's structures, at 500 and 500 eV. The structures were scaled by 1.002 for PBEsol, which brings the pure host to that functional's own volume. HSE06 began from r²SCAN's spin, at the one k-point (¼, ¼, ¼) and with a coarser grid for the orbitals, and its energies add r²SCAN's change from those to its own mesh and grid. There is no spin–orbit coupling, and no vibration or temperature. Neighbours are listed out to 3.00 Å, or to 1.22 times the nearest one's distance if that is more. The clean fault's and the perfect crystal's values are from smaller cells, with their own meshes and cutoffs. VASP's warning BRMIX is harmless where it comes from starting a charged cell with neutral atoms' densities.", "known_errors": "No segregation energy has been checked against a measurement. Wider or longer cells moved ten guests' energies by 0.003 eV (3%) on average, and at most by 0.019. A search with about three times the starts, and harder shakes, changed one of 32 cases drawn at random by over 0.01 eV: an interstitial H, by 0.08. None of those guests had a lone pair. Any checks and tests that are quoted were made in another program, our DFT code, on like cells. On 33 cases in semiconductors, the two programs' segregation energies differed on average by 0.005 eV (2%) in r²SCAN and 0.004 (2%) in HSE06, and at most by 0.04 of 1.5 eV.", "segregation_energy_on_the_site_nearest_the_fault's_middle_eV": {"r2SCAN": 0.03, "HSE06": 0.026, "PBEsol": 0.018}, "agreement": "The methods agree on the sign. They span 0.012, or 49% of their mean size.", "lowest_site_near_the_fault": {"height_ang": 2.05, "segregation_energy_eV": {"r2SCAN": -0.036, "HSE06": -0.037, "PBEsol": -0.039}}, "sites": [{"height_ang": -1.23, "segregation_energy_eV": {"r2SCAN": 0.03, "HSE06": 0.026, "PBEsol": 0.018}, "r2SCAN": {"without_the_guest": {"stacking": "hexagonal", "neighbours_ang": "3 As at 2.458, 1 As at 2.469"}, "neighbours_ang": "3 As at 2.112, 1 As at 2.140", "move_off_the_site_ang": 0.02, "bader_charge_e": -0.8, "gap_on_a_mesh_that_misses_the_band_edges_eV": 0.92}}, {"height_ang": 2.05, "segregation_energy_eV": {"r2SCAN": -0.036, "HSE06": -0.037, "PBEsol": -0.039}, "r2SCAN": {"without_the_guest": {"stacking": "cubic", "neighbours_ang": "4 As at 2.455"}, "neighbours_ang": "2 As at 2.111, 2 As at 2.115", "move_off_the_site_ang": 0.0, "bader_charge_e": -0.8, "gap_on_a_mesh_that_misses_the_band_edges_eV": 0.92}}, {"height_ang": -4.51, "segregation_energy_eV": {"r2SCAN": 0.015}, "r2SCAN": {"without_the_guest": {"stacking": "cubic", "neighbours_ang": "4 As at 2.456"}, "neighbours_ang": "1 As at 2.112, 3 As at 2.118", "move_off_the_site_ang": 0.01, "bader_charge_e": -0.8, "gap_on_a_mesh_that_misses_the_band_edges_eV": 0.94}}, {"height_ang": 5.33, "segregation_energy_eV": {"r2SCAN": -0.005}, "r2SCAN": {"without_the_guest": {"stacking": "cubic", "neighbours_ang": "4 As at 2.456"}, "neighbours_ang": "1 As at 2.112, 3 As at 2.118", "move_off_the_site_ang": 0.0, "bader_charge_e": -0.8, "gap_on_a_mesh_that_misses_the_band_edges_eV": 0.94}}, {"height_ang": -7.79, "role": "the reference", "stands_at_eV": 0.001, "r2SCAN": {"without_the_guest": {"stacking": "cubic", "neighbours_ang": "4 As at 2.456"}, "neighbours_ang": "1 As at 2.112, 3 As at 2.118", "move_off_the_site_ang": 0.0, "bader_charge_e": -0.8, "gap_on_a_mesh_that_misses_the_band_edges_eV": 0.95}}], "clean_fault_r2SCAN": {"energy_mJ_per_m2": 24.1, "expansion_along_the_normal_ang": 0.014, "volume_for_each_site_ang3": 22.83}, "perfect_crystal_r2SCAN": {"space_group": "F-43m (216)", "unstrained_cell_to_which_the_indices_refer": {"a_ang": 5.672, "b_ang": 5.672, "c_ang": 5.672, "alpha": 90.0, "beta": 90.0, "gamma": 90.0}, "bulk_modulus_at_fixed_shape_and_sites_GPa": 74, "unstrained_gap_on_its_own_denser_mesh_eV": 0.98}, "structures_r2SCAN": {"about": "The atoms are those nearest the guest, in Å from it, with z along the fault's normal.", "cell_ang": [[12.032, -6.947, 0.0], [0.0, 13.893, 0.0], [0.0, 0.0, 32.775]], "at_a_height_of_-1.23_ang": ["C 0.000 0.000 0.000", "As 1.726 0.995 -0.697", "As -0.001 -1.994 -0.697", "As -1.728 0.996 -0.697", "As -0.002 -0.002 2.140", "Ga 1.930 1.114 -3.219", "Ga 0.000 -2.229 -3.219", "Ga -1.931 1.114 -3.218", "Ga 1.919 3.428 0.045", "Ga 3.929 -0.054 0.045", "Ga -1.920 3.428 0.046", "Ga -2.010 -3.378 0.045", "Ga 2.008 -3.378 0.045", "Ga -3.930 -0.053 0.045", "Ga 1.991 1.149 3.207", "Ga -1.996 1.148 3.206", "Ga -0.004 -2.304 3.206"], "at_the_reference": ["C 0.000 0.000 0.000", "As 0.001 0.000 2.112", "As 1.729 0.998 -0.706", "As 0.000 -1.997 -0.707", "As -1.730 0.998 -0.707", "Ga -1.993 -1.151 3.177", "Ga 1.994 -1.151 3.177", "Ga 0.000 2.302 3.177", "Ga 1.929 1.113 -3.231", "Ga -1.929 1.114 -3.232", "Ga 0.000 -2.227 -3.232", "Ga -2.003 -3.383 0.026", "Ga 1.929 3.426 0.026", "Ga 3.932 -0.043 0.026", "Ga 2.003 -3.384 0.025", "Ga -3.931 -0.043 0.025", "Ga -1.929 3.427 0.025"]}, "run_times": ["r²SCAN relaxation of the perfect crystal, in VASP (2 atoms): 119 s on 16 vCPUs (AMD EPYC).", "r²SCAN relaxation of a fault, with single points of it and of the perfect crystal, in VASP, 2 runs (20 to 44 atoms): 1,407 to 1,869 s each on 32 vCPUs (AMD EPYC).", "a search of a guest's sites and forms on the learned potential PET-MAD (240 atoms): 122 s on 16 vCPUs (AMD EPYC).", "r²SCAN runs of the wide cell without a guest, in VASP, 2 runs (240 atoms): 1,954 to 3,618 s each on 32 vCPUs (AMD EPYC).", "r²SCAN relaxation and single point of a guest at one site, in VASP, 5 runs (240 atoms): 5,476 to 8,533 s each on 32 vCPUs (AMD EPYC).", "HSE06 single points on r²SCAN's structures, in VASP, 3 runs (240 atoms): 7,186 to 9,630 s each on 32 vCPUs (AMD EPYC).", "PBEsol search for the perfect crystal's volume, in VASP (2 atoms): 22 s on 16 vCPUs (Intel Xeon).", "PBEsol single points on r²SCAN's structures, in VASP, 3 runs (240 atoms): 825 to 966 s each on 32 vCPUs (AMD EPYC)."]}